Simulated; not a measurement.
{"property": "nucleation of a metal on a surface: a small cluster, flat against heaped", "metal": "Zn", "atoms": 4, "substrate": "bare TiN(111), ending in Ti", "series": ["Zn clusters on bare TiN(111), ending in Ti, by the number of atoms", "Clusters of 4 atoms on bare TiN(111), ending in Ti, by the metal", "Clusters of 4 Zn atoms, by the substrate"], "slab": "The slab was cut from the bulk crystal, with 7 atomic layers, of which 4 are Ti. The lowest 3 are held at the bulk's places. A held layer of O covers its back. Its cell has 96 atoms. This slab's lowest state is magnetic in r²SCAN+rVV10, and more weakly so in RPBE, which wasn't checked against a measurement.", "method": "Plane-wave PAW DFT, with a dipole correction, a 3×3 k-mesh and 0.15 eV of Gaussian smearing, from which the energies are extrapolated to none. PBEsol (cutoff 510 eV) chose the structures. r²SCAN+rVV10 (570 eV) and RPBE (510 eV) relaxed those again wherever they give a value, with no wider search. All are on r²SCAN+rVV10's lattice. In the DFT code each final energy had a search for lower electronic states with collinear spins, which doesn't try every magnetic order. There is no spin–orbit, zero-point or thermal term, and no vibrations were calculated. The free atom is in each method's lowest state, which needn't be the real atom's.", "search": "The learned potentials PET-MAD-S v1.6.0 and PET-OMat-S v1.0.0 (with D3) and a third one relaxed 450 random, grown and altered starts, and any that split or came within 4.3 Å of its periodic image was dropped. PBEsol at 450 eV on a 2×2 k-mesh shifted off Γ began to relax 19 of their low structures, and went on with 7, of which 3 had the full settings. A potential also chose some of the relaxations' steps, but every structure here ends on DFT's own forces (at most 0.06 eV/Å, or 0.08 in the other relaxed methods).", "definitions": "A cluster is heaped if an atom sits on top of others, or stands over 1.2 Å above one and clearly further from the slab, so an upright one counts. Any other is called flat, and can be tilted, puckered or even three-dimensional. Either may be a saddle. One under which a bond of the slab has parted counts apart, as reacted. Reactions, alloying and defects weren't searched for. But for their difference, the energies are of the lower of flat and heaped, and a positive binding is a gain.", "known_errors": "This method missed our own marks against measurements. In r²SCAN+rVV10, dimers' binding on metals had a median error of 47% (0.09 eV; always guessing the measured median gives 34%), too strong in 6 of 14, with the right sign in 10 of 11 changes over 0.1 eV. Lone atoms' binding, nearly all on metals, had a median error of 26% (0.53 eV; always guessing the measured median gives 15%), too strong in 21 of 26, with the right sign in 48 of 62 changes over 0.1 eV. Whether the flat cluster of six is the lower gave the observed wetting in 50 of 59 pairs, and wrongly said 'wets' in 9 and 'does not wet' in 0, while guessing that metals alone are wetted gets 50. No nitride, silica or passivated face was among these. A search of twice the effort from another seed, on 25 random pairs of this sort, ended over 0.1 eV lower for 8 of 129 structures and as much higher for 1 (by at most 1.2 eV, or 11% of that one's binding against free atoms). It found 6 forms that the first hadn't, and missed 3. With a denser mesh (and a metal one layer thicker) or a wider sheet, the binding per atom of 12 clusters of four against free atoms moved by at most 0.09 eV (2%). Heaped less flat moved by at most 0.11 eV (10% of its mean size), but for one case whose new search missed the lowest heap, by 2.0 eV.", "doubts": ["Some of these results are doubtful; see the notes after them."], "energies_eV": {"heaped less flat, for the whole cluster (positive if flat is lower)": {"PBEsol": 1.02, "r²SCAN+rVV10": 1.02, "RPBE": 0.78}, "binding per atom, against lone adatoms": {"PBEsol": 0.17, "r²SCAN+rVV10": 0.18, "RPBE": 0.08}, "binding of the last atom, against a lone adatom": {"PBEsol": 0.32, "r²SCAN+rVV10": 0.36, "RPBE": 0.1}, "energy per atom over the bulk metal": {"PBEsol": -0.46, "r²SCAN+rVV10": -0.41, "RPBE": -0.55}, "binding per atom, against free atoms": {"PBEsol": 2.05, "r²SCAN+rVV10": 2.1, "RPBE": 1.29}, "binding against two clusters, of 2 and 2 atoms": {"PBEsol": 0.38, "r²SCAN+rVV10": 0.41, "RPBE": 0.17}}, "agreement_on_the_sign": {"heaped less flat, for the whole cluster (positive if flat is lower)": "all 3 methods agree", "binding per atom, against lone adatoms": "all 3 methods agree"}, "structures_in_PBEsol": {"surface_cell_ang": [[10.35, 0.0], [-5.17, 8.96]], "flat": {"shape": "planar", "raised_atoms": 0, "distances_between_neighbours_ang": [2.69, 2.69, 2.72, 2.85, 2.85], "each_atom's_nearest_in_the_slab_ang": ["Ti 2.53, Ti 2.73, Ti 2.73", "Ti 2.64, Ti 2.65, Ti 2.79", "Ti 2.64, Ti 2.65, Ti 2.79", "Ti 2.65, Ti 2.65, Ti 2.78"], "heights_over_the_clean_slab's_highest_atom_but_H_ang": [2.03, 2.07, 2.07, 2.04], "largest_move_of_a_slab_atom_but_H_ang": 0.03, "bader_charge_e": -1.88, "atoms'_Hirshfeld_moments_muB": [0.0, 0.0, 0.0, 0.0], "moment_of_the_cell_muB": 1.9, "work_function_eV": 4.21, "binding_within_the_cluster_lifted_off_and_frozen_eV": 0.77, "binding_of_that_frozen_cluster_to_the_slab_eV": 7.41, "distance_to_its_periodic_image_ang": 5.5, "atoms_from_its_middle_ang": ["Zn -1.23 -2.13 -0.02", "Zn 1.20 -0.64 0.01", "Zn -1.15 0.72 0.01", "Zn 1.18 2.05 -0.01"], "nearest_slab_atoms_ang": ["Ti -0.46 -0.80 -2.03", "Ti 2.12 0.69 -2.08", "Ti -0.46 2.18 -2.08", "Ti -3.04 -2.28 -2.06", "Ti -0.46 -3.78 -2.06", "Ti 2.13 3.68 -2.04", "Ti -3.03 0.68 -2.05", "Ti 2.10 -2.28 -2.04"]}, "heaped": {"shape": "three-dimensional", "raised_atoms": 1, "distances_between_neighbours_ang": [2.49, 2.49, 2.49, 2.9, 2.91, 2.91], "each_atom's_nearest_in_the_slab_ang": ["Ti 2.67, Ti 2.67, Ti 2.71", "Ti 2.67, Ti 2.68, Ti 2.71", "Ti 2.67, Ti 2.68, Ti 2.71", "Ti 4.26"], "heights_over_the_clean_slab's_highest_atom_but_H_ang": [2.04, 2.04, 2.04, 3.88], "largest_move_of_a_slab_atom_but_H_ang": 0.03, "bader_charge_e": -1.5, "atoms'_Hirshfeld_moments_muB": [0.0, 0.0, 0.0, 0.0], "moment_of_the_cell_muB": 3.7, "work_function_eV": 4.09, "binding_within_the_cluster_lifted_off_and_frozen_eV": 1.36, "binding_of_that_frozen_cluster_to_the_slab_eV": 5.8, "distance_to_its_periodic_image_ang": 8.0, "atoms_from_its_middle_ang": ["Zn 0.84 1.46 -0.46", "Zn 0.83 -1.46 -0.46", "Zn -1.68 0.00 -0.46", "Zn 0.00 0.00 1.38"], "nearest_slab_atoms_ang": ["Ti -0.87 -1.50 -2.51", "Ti -0.87 1.51 -2.51", "Ti 1.74 0.00 -2.51", "Ti 1.73 3.00 -2.50", "Ti 1.73 -2.99 -2.50", "Ti -3.46 0.00 -2.50"]}}, "lone_adatom": {"binding_against_the_free_atom_eV": {"PBEsol": 1.88, "r²SCAN+rVV10": 1.91, "RPBE": 1.21}, "in_PBEsol": {"each_atom's_nearest_in_the_slab_ang": ["Ti 2.63, Ti 2.63, Ti 2.64"], "heights_over_the_clean_slab's_highest_atom_but_H_ang": [1.96], "largest_move_of_a_slab_atom_but_H_ang": 0.03, "bader_charge_e": -0.48, "atoms'_Hirshfeld_moments_muB": [0.0], "moment_of_the_cell_muB": 5.4, "work_function_eV": 4.35}}, "free_atom's_unpaired_electrons": {"PBEsol": 0.0, "r²SCAN+rVV10": 0.0, "RPBE": 0.0}, "bulk_metal_cohesive_energy_eV": {"PBEsol": 1.58, "r²SCAN+rVV10": 1.69, "RPBE": 0.74}, "clean_slab_in_PBEsol": {"work_function_eV": 4.6}, "other_runs": "Those of the lone adatom, the clean slab and the other references are in this pair's record of two atoms, and each smaller cluster's in its own.", "notes_on_the_results": {"doubts": ["With 4 Zn a learned potential gave a lower structure that came too near its periodic image, such as an endless chain, so a larger cell may hold a lower and longer shape.", "The program questioned the state or energy of the heaped cluster in PBEsol (unconfirmed_state) and the heaped cluster in RPBE (unconfirmed_state).", "The clean slab is magnetic in PBEsol, r²SCAN+rVV10 and RPBE, which may be an artefact, and the energies there include whatever of that magnetism the metal quenches."]}, "run_times": ["relaxations with a learned potential, and not DFT, 5 runs (100 atoms): 1 to 16 s each on one shared H100.", "search for a cluster's structures on the learned potential PET-MAD-S v1.6.0 (100 atoms): 337 s on 8 vCPUs (Intel Xeon).", "search for a cluster's structures on the learned potential PET-OMat-S v1.0.0 (100 atoms): 564 s on 8 vCPUs (Intel Xeon).", "PBEsol points of a first look at a cluster, in the DFT code, 9 runs (100 atoms): 110 to 348 s each on 16 vCPUs (AMD EPYC, AMD EPYC 9755, Intel Xeon, Intel Xeon 6975P-C, Intel Xeon Platinum 8488C).", "PBEsol points of a first look at a cluster (first steps chosen on PET-OMat-S v1.0.0, corrected to them), in the DFT code, 7 runs (100 atoms): 159 to 1,067 s each on 16 vCPUs (AMD EPYC, AMD EPYC 9755, Intel Xeon).", "PBEsol points of a first look at a cluster (first steps chosen on PET-MAD-S v1.6.0, corrected to them), in the DFT code, 3 runs (100 atoms): 126 to 933 s each on 16 vCPUs (Intel Xeon).", "PBEsol points that relax a cluster, in the DFT code, 3 runs (100 atoms): 88 to 299 s each on 16 vCPUs (Intel Xeon).", "PBEsol points that relax a cluster (first steps chosen on PET-OMat-S v1.0.0, corrected to them), in the DFT code, 2 runs (100 atoms): 332 to 650 s each on 16 vCPUs (Intel Xeon).", "PBEsol points that relax a cluster, with the search for lower states (first steps chosen on PET-OMat-S v1.0.0, corrected to them), in the DFT code (100 atoms): 1,778 s on 32 vCPUs (Intel Xeon).", "PBEsol points that relax a cluster, with the search for lower states, in the DFT code (100 atoms): 635 s on 32 vCPUs (AMD EPYC).", "PBEsol points that relax a cluster, with the search for lower states (first steps chosen on PET-MAD-S v1.6.0, corrected to them), in the DFT code (100 atoms): 2,127 s on 32 vCPUs (Intel Xeon).", "r²SCAN+rVV10 points that relax a cluster, with the search for lower states (first steps chosen on PET-OMat-S v1.0.0, corrected to them), in the DFT code (100 atoms): 2,032 s on 32 vCPUs (Intel Xeon).", "RPBE points that relax a cluster, with the search for lower states (first steps chosen on PET-OMat-S v1.0.0, corrected to them), in the DFT code (100 atoms): 771 s on 32 vCPUs (AMD EPYC).", "PBEsol single points of a cluster lifted off its slab, with the search for lower states, in the DFT code, 2 runs (4 atoms): 26 to 52 s each on 8 vCPUs (Intel Xeon).", "r²SCAN+rVV10 points that relax a cluster, with the search for lower states (first steps chosen on PET-MAD-S v1.6.0, corrected to them), in the DFT code (100 atoms): 801 s on 32 vCPUs (AMD EPYC).", "RPBE points that relax a cluster, with the search for lower states (first steps chosen on PET-MAD-S v1.6.0, corrected to them), in the DFT code (100 atoms): 743 s on 32 vCPUs (AMD EPYC)."]}